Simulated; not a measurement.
{"formula": "Sn3O4", "space_group": "P4_2/mbc", "property": "band gap", "method": {"name": "HSE06, without phonons or spin–orbit coupling, but for the values that name the coupling", "program": "dft", "known_error": "In our tests on 31 oxides and halides of Zn, Cd, Ga, In, Ge, Sn or Sb, HSE06's gap was nearly always narrower than the measured one, by 0.55 eV on average."}, "notes": ["The change that spin–orbit coupling makes to the gap is from HSE06 made self-consistent with it."], "values": {"band_gap_eV": 2.35, "gap_type": "indirect", "valence_top_at": "M", "conduction_bottom_at": "Γ", "least_direct_gap_eV": 2.43, "least_direct_gap_at": "Γ", "band_gap_with_spin_orbit_eV": 2.34, "least_direct_gap_with_spin_orbit_eV": 2.42}, "measured": ["Measured on Sn3O4 (phase not stated): band gap 2.9 eV (approximate value).", "Measured on Sn3O4 (phase not stated): optical gap 2.62 eV (hydrothermally grown microspheres)."], "structure": {"cell": {"a": 8.678, "c": 6.222}, "sites": [["Sn", "4d", 0, 0.5, 0.25], ["Sn", "8h", 0.1482, 0.1657, 0], ["O", "8g", 0.3314, 0.8314, 0.25], ["O", "8h", 0.1002, 0.6246, 0]], "relaxed_in": "r²SCAN", "starting_structure": "a guess, made by putting other elements into another crystal's structure, and relaxing or resizing it with learned potentials"}, "ground_state": {"method": "r²SCAN", "program": "dft", "energy_above_hull_meV_per_atom": 38, "band_gap_eV": 1.85, "band_gap_with_spin_orbit_eV": 1.84, "magnetic_order": "none"}, "run_times": {"this_property": ["HSE06 single point with band energies (28 atoms, 36 k-points, bands at 3 k-points): 55 s on 16 vCPUs (AMD EPYC).", "HSE06 single point (28 atoms, 8 k-points): 17 s on 16 vCPUs (AMD EPYC).", "HSE06+SOC single point (28 atoms, 8 k-points): 1.7 min on 16 vCPUs (AMD EPYC).", "Together these used 46 vCPU-minutes."]}}